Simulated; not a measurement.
{"material": "Ibam Ba₂ZnBi₂(010) on Fm-3m MgS(100)", "family": "junctions of semiconductors and insulators", "design": {"substrate": "MgS", "film": "Ba2ZnBi2", "fit": 1}, "method": "One abrupt interface between two stoichiometric slabs in vacuum, at 0 K, with the film strained to the substrate. Indices are on the axes of each space group's standard setting. Each crystal was relaxed beforehand in r²SCAN+rVV10 in VASP. The learned potential PET-MAD ranked its faces and endings, and with D3 chose the arrangement, and but for magnetic metals and some other magnets set the film's thinning and inner displacements and each slab's far face, which DFT holds as they are. r²SCAN+rVV10 in our DFT code (PAW, 480 eV, dipole correction) relaxed up to 6 Å on each side of the interface, and the same atoms of each slab alone, for up to three pairs of endings. The values are those of the pair with the highest work of separation less the cost of its two cuts, which is the potential's less what the bare slabs gain in DFT. Band edges are those of the unstrained bulk crystals in HSE06, plus any spin–orbit shift from r²SCAN in VASP, lined up by the atoms' potentials in each slab's middle, and followed to the interface along any field there.", "check_against_measurements": {"summary": "The valence offsets were compared with published measurements on 103 pairs, whatever face was measured, and the conduction offsets on 40, many of them derived from measured gaps. They were 0.91 and 0.93 eV off (root mean square). Half of the valence offsets were within 0.38 eV, but 19 missed by over 1 eV, and the worst by 3.9 eV. Sorted afterwards, those with a face that is said to be made neutral by a partly filled plane, or with a warning of a field, did no better than predicting no change, and those with a gap of over 6 eV were about 1.2 eV off. The work and the dipole are unchecked. About a fifth of the library was added after this comparison: most of its magnets, ordered alloys and semimetals, every crystal of over 24 atoms, and those with Pr, Nd or a noble gas.", "properties": {"valence offset": {"bar": "missed, with a mean error in a change of 0.92 eV, against a bar of 0.35 and 1.76 for predicting no change", "least_change_taken_as_resolved": "0.95 eV"}, "conduction offset": {"bar": "missed, with a mean error in a change of 0.70 eV, against a bar of 0.35 and 1.42 for predicting no change", "least_change_taken_as_resolved": "0.95 eV"}}}, "known_limit": "Our DFT code often warns that a k-mesh, which is shifted off Γ, lacks the crystal's symmetry. For 107 bulk crystals with that warning, the HSE06 gaps were within 0.1 eV of VASP's. Its effect on the slabs is untested.", "warnings": ["Spin–orbit coupling may close or invert Ba₂ZnBi₂'s gap, which these edges don't allow for, so they may be out by a few tenths of an eV.", "Nothing tests how far the two crystals would react in time, or whether this interface could be grown. Other faces, endings or oxygen contents can give very different values."], "substrate": {"formula": "MgS", "space_group": "Fm-3m", "lattice_lengths_A": [5.18, 5.18, 5.18], "face": "(100)", "cells_in_the_ending": 1, "outer_planes_before_relaxing": "MgS, MgS at 2.6 Å", "on_the_relaxed_bare_face": "each element's outermost atom lies at a depth of 0.0 Å for S and 0.2 Å for Mg", "hse06_gap_eV": 3.83, "r2scan_rvv10_gap_without_spin_orbit_coupling_eV": 3.46, "spin_orbit_coupling_included": false, "bare_ionisation_energy_eV": 6.0, "bare_electron_affinity_eV": 2.17}, "film": {"formula": "Ba2ZnBi2", "space_group": "Ibam", "lattice_lengths_A": [7.304, 14.387, 7.094], "face": "(010)", "cells_in_the_ending": 1, "outer_planes_before_relaxing": "Ba₂, Bi₂ at 0.3 Å, Zn₂ at 1.9 Å", "on_the_relaxed_bare_face": "each element's outermost atom lies at a depth of 0.0 Å for Ba, 0.2 Å for Bi and 1.8 Å for Zn", "note": "The lattice lengths are the unstrained crystal's, and the bare levels the strained film's.", "hse06_gap_eV": 0.03, "r2scan_rvv10_gap_without_spin_orbit_coupling_eV": 0.37, "spin_orbit_coupling_included": true, "bare_ionisation_energy_eV": 2.66, "bare_electron_affinity_eV": 2.63}, "fit": "1 cell of Ba₂ZnBi₂(010) on 4 of MgS(100), with [100] along [011], in 53.7 Å² and 96 atoms; the film is strained by +3.3% and +0.3% in the plane and −0.7% along its normal", "values": {"valence_offset_eV": 2.69, "conduction_offset_eV": -1.12, "work_of_separation_J_per_m2": 0.45, "shortest_distance_across_A": 3.08, "interface_dipole_eV": -0.65, "alignment": "straddling (type I), with the lower conduction edge in Ba₂ZnBi₂ and the higher valence edge in Ba₂ZnBi₂"}, "standard_errors": {}, "definitions": {"valence_offset_eV": "The film's valence edge less the substrate's.", "conduction_offset_eV": "The film's conduction edge less the substrate's.", "work_of_separation_J_per_m2": "The energy to part the interface into two relaxed slabs, with the film still strained.", "shortest_distance_across_A": "The shortest distance between an atom of the substrate and one of the film.", "interface_dipole_eV": "How far joining raises the film's levels against the substrate's, from where a common vacuum level puts them."}, "search": ["the learned potential PET-MAD, with D3's dispersion, relaxed 32 placings, and has a work of separation of 0.52 J/m² for this one", "MgS ends, before relaxing and in one cell of its face, in MgS, MgS at 2.6 Å", "Ba₂ZnBi₂ ends, before relaxing and in one cell of its face, in Ba₂, Bi₂ at 0.3 Å, Zn₂ at 1.9 Å"], "other_endings": [], "bonding": "shortest distance across 3.08 Å (Bi–Mg, the film's atom first); contacts within 1.17 times their covalent radii and 0.7 Å of both atoms' shortest: Bi–Mg 3.7 per nm² at 3.08–3.31 Å, Ba–Mg 3.7 per nm² at 3.45–3.57 Å, Ba–S 3.7 per nm² at 3.61–3.62 Å", "structure": {"cell_A": [[7.326, 0.0, 0.0], [0.0, 7.326, 0.0], [0.0, 0.0, 57.6]], "symbols": "Mg S Mg S Mg S Mg S Mg S Mg S Mg S Mg S Mg S Mg S Mg S Mg S Mg S Mg S Mg S Mg S Mg S Mg S Mg S Mg S Mg S Mg S Mg S Mg S Mg S Mg S Mg S Mg S Ba Ba Bi Bi Zn Zn Bi Bi Ba Ba Ba Ba Bi Bi Zn Zn Bi Bi Ba Ba Ba Ba Bi Bi Zn Zn Bi Bi Ba Ba Ba Ba Bi Bi Zn Zn Bi Bi Ba Ba", "substrate_atoms": 56, "positions_from_the_learned_potential_A": [[3.66, 3.66, 7.01], [1.83, 1.83, 6.82], [1.83, 1.83, 9.43], [7.33, 3.66, 9.51], [0.0, 0.0, 12.08], [1.83, 1.83, 12.08], [1.83, 1.83, 14.67], [3.66, 0.0, 14.67], [0.0, 0.0, 17.26], [1.83, 1.83, 17.26], [1.82, 1.84, 19.84], [0.03, 7.33, 19.94], [0.01, 0.01, 22.72], [1.85, 1.87, 22.66], [3.66, 7.32, 7.01], [1.83, 5.49, 6.82], [1.83, 5.49, 9.43], [7.33, 7.32, 9.51], [0.0, 3.66, 12.08], [1.83, 5.49, 12.08], [1.83, 5.49, 14.67], [3.66, 3.66, 14.67], [0.0, 3.66, 17.26], [1.83, 5.49, 17.26], [1.82, 5.48, 19.85], [0.0, 3.66, 19.8], [7.26, 3.67, 22.18], [1.84, 5.46, 22.66], [7.32, 3.66, 7.01], [5.49, 1.83, 6.82], [5.49, 1.83, 9.43], [3.66, 3.66, 9.51], [3.66, 0.0, 12.08], [5.49, 1.83, 12.08], [5.49, 1.83, 14.67], [7.33, 0.0, 14.67], [3.66, 0.0, 17.26], [5.49, 1.83, 17.26], [5.5, 1.81, 19.86], [3.64, 0.0, 19.77], [3.63, 0.01, 22.14], [5.49, 1.8, 22.51], [7.32, 7.32, 7.01], [5.49, 5.49, 6.82], [5.49, 5.49, 9.43], [3.66, 7.32, 9.51], [3.66, 3.66, 12.08], [5.49, 5.49, 12.08], [5.49, 5.49, 14.67], [7.33, 3.66, 14.67], [3.66, 3.66, 17.26], [5.49, 5.49, 17.26], [5.5, 5.52, 19.86], [3.66, 3.66, 19.91], [3.74, 3.67, 22.55], [5.48, 5.54, 22.5], [4.43, 3.68, 50.77], [0.27, 0.02, 50.78], [3.85, 0.02, 50.53], [0.84, 3.69, 50.53], [2.35, 1.85, 48.88], [2.35, 5.52, 48.88], [0.82, 0.02, 47.3], [3.86, 3.68, 47.3], [0.19, 3.68, 46.97], [4.5, 0.02, 46.96], [0.84, 0.02, 43.67], [3.85, 3.68, 43.67], [0.18, 3.7, 43.36], [4.5, 0.01, 43.36], [6.01, 5.51, 41.74], [6.01, 1.85, 41.75], [4.5, 3.67, 40.13], [0.18, 0.03, 40.13], [3.85, 0.02, 39.82], [0.84, 3.69, 39.82], [4.5, 3.69, 36.52], [0.19, 0.02, 36.52], [3.85, 0.03, 36.21], [0.84, 3.67, 36.21], [2.35, 1.85, 34.59], [2.34, 5.51, 34.6], [0.84, 0.01, 32.99], [3.84, 3.7, 32.98], [0.19, 3.68, 32.68], [4.5, 0.02, 32.67], [0.83, 0.02, 29.36], [3.86, 3.69, 29.38], [0.19, 3.69, 29.05], [4.5, 0.03, 29.04], [6.01, 5.51, 27.44], [6.01, 1.87, 27.44], [4.5, 3.69, 25.9], [0.19, 0.02, 25.89], [3.93, 0.04, 25.52], [0.89, 3.68, 25.56]], "relaxed_positions_A": [[3.66, 3.66, 7.01], [1.83, 1.83, 6.82], [1.83, 1.83, 9.43], [7.33, 3.66, 9.51], [0.0, 0.0, 12.08], [1.83, 1.83, 12.08], [1.83, 1.83, 14.67], [3.66, 0.0, 14.67], [0.0, 0.0, 17.26], [1.83, 1.83, 17.26], [1.82, 1.85, 19.91], [0.03, 7.33, 19.89], [0.0, 0.01, 22.84], [1.84, 1.87, 22.63], [3.66, 7.32, 7.01], [1.83, 5.49, 6.82], [1.83, 5.49, 9.43], [7.33, 7.32, 9.51], [0.0, 3.66, 12.08], [1.83, 5.49, 12.08], [1.83, 5.49, 14.67], [3.66, 3.66, 14.67], [0.0, 3.66, 17.26], [1.83, 5.49, 17.26], [1.82, 5.48, 19.91], [-0.0, 3.67, 19.81], [7.24, 3.67, 22.22], [1.84, 5.46, 22.63], [7.32, 3.66, 7.01], [5.49, 1.83, 6.82], [5.49, 1.83, 9.43], [3.66, 3.66, 9.51], [3.66, 0.0, 12.08], [5.49, 1.83, 12.08], [5.49, 1.83, 14.67], [7.33, 0.0, 14.67], [3.66, 0.0, 17.26], [5.49, 1.83, 17.26], [5.5, 1.81, 19.9], [3.63, 0.0, 19.77], [3.63, 0.0, 22.15], [5.48, 1.79, 22.48], [7.32, 7.32, 7.01], [5.49, 5.49, 6.82], [5.49, 5.49, 9.43], [3.66, 7.32, 9.51], [3.66, 3.66, 12.08], [5.49, 5.49, 12.08], [5.49, 5.49, 14.67], [7.33, 3.66, 14.67], [3.66, 3.66, 17.26], [5.49, 5.49, 17.26], [5.5, 5.52, 19.89], [3.66, 3.67, 19.9], [3.75, 3.67, 22.66], [5.48, 5.55, 22.48], [4.41, 3.68, 50.79], [0.26, 0.02, 50.79], [3.84, 0.02, 50.54], [0.83, 3.69, 50.54], [2.33, 1.85, 48.9], [2.33, 5.52, 48.9], [0.81, 0.02, 47.32], [3.85, 3.68, 47.32], [0.17, 3.68, 46.98], [4.49, 0.02, 46.98], [0.83, 0.02, 43.68], [3.84, 3.68, 43.69], [0.17, 3.69, 43.37], [4.49, 0.01, 43.37], [6.0, 5.51, 41.76], [5.99, 1.85, 41.77], [4.49, 3.67, 40.15], [0.17, 0.03, 40.15], [3.84, 0.01, 39.84], [0.82, 3.69, 39.83], [4.49, 3.68, 36.54], [0.17, 0.02, 36.54], [3.84, 0.03, 36.23], [0.83, 3.67, 36.23], [2.33, 1.85, 34.61], [2.33, 5.51, 34.62], [0.82, 0.01, 33.0], [3.83, 3.7, 33.0], [0.17, 3.68, 32.69], [4.49, 0.02, 32.69], [0.81, 0.02, 29.39], [3.87, 3.68, 29.39], [0.2, 3.68, 29.08], [4.49, 0.02, 29.06], [6.02, 5.51, 27.46], [6.02, 1.86, 27.46], [4.51, 3.68, 25.88], [0.24, 0.02, 25.91], [3.96, 0.02, 25.59], [0.94, 3.68, 25.63]], "largest_force_eV_per_A": 0.075}, "run_times": ["structure search with the learned potential PET-MAD and D3 (96 atoms): 147 s on 16 vCPUs (AMD EPYC).", "r²SCAN+rVV10 potentials and edges of a bulk crystal in our DFT code, 2 runs (2 to 10 atoms): 3 to 13 s each on 16 vCPUs (AMD EPYC).", "HSE06 band edges of a bulk crystal in our DFT code, 2 runs (2 to 10 atoms): 4 to 21 s each on 16 vCPUs (AMD EPYC).", "r²SCAN+rVV10 relaxation of a slab in our DFT code, 3 runs (40 to 96 atoms): 25 to 544 s each on 16 vCPUs (AMD EPYC, Intel Xeon).", "r²SCAN+rVV10 single point of a slab in our DFT code, 3 runs (40 to 96 atoms): 29 to 118 s each on 16 vCPUs (AMD EPYC, Intel Xeon)."]}